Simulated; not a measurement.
{"material": "P6₃mc GaN(10-10) on P6₃mc BeO(0001)A", "family": "junctions of semiconductors and insulators", "design": {"substrate": "BeO", "film": "GaN", "fit": 1}, "method": "One abrupt interface between two stoichiometric slabs in vacuum, at 0 K, with the film strained to the substrate. Indices are on the axes of each space group's standard setting. Each crystal was relaxed beforehand in r²SCAN+rVV10 in VASP. The learned potential PET-MAD ranked its faces and endings, and with D3 chose the arrangement, and but for magnetic metals and some other magnets set the film's thinning and inner displacements and each slab's far face, which DFT holds as they are. r²SCAN+rVV10 in our DFT code (PAW, 480 eV, dipole correction) relaxed up to 6 Å on each side of the interface, and the same atoms of each slab alone, for up to three pairs of endings. The values are those of the pair with the highest work of separation less the cost of its two cuts, which is the potential's less what the bare slabs gain in DFT. Band edges are those of the unstrained bulk crystals in HSE06, plus any spin–orbit shift from r²SCAN in VASP, lined up by the atoms' potentials in each slab's middle, and followed to the interface along any field there.", "check_against_measurements": {"summary": "The valence offsets were compared with published measurements on 103 pairs, whatever face was measured, and the conduction offsets on 40, many of them derived from measured gaps. They were 0.91 and 0.93 eV off (root mean square). Half of the valence offsets were within 0.38 eV, but 19 missed by over 1 eV, and the worst by 3.9 eV. Sorted afterwards, those with a face that is said to be made neutral by a partly filled plane, or with a warning of a field, did no better than predicting no change, and those with a gap of over 6 eV were about 1.2 eV off. The work and the dipole are unchecked. About a fifth of the library was added after this comparison: most of its magnets, ordered alloys and semimetals, every crystal of over 24 atoms, and those with Pr, Nd or a noble gas.", "properties": {"valence offset": {"bar": "missed, with a mean error in a change of 0.92 eV, against a bar of 0.35 and 1.76 for predicting no change", "least_change_taken_as_resolved": "0.95 eV"}, "conduction offset": {"bar": "missed, with a mean error in a change of 0.70 eV, against a bar of 0.35 and 1.42 for predicting no change", "least_change_taken_as_resolved": "0.95 eV"}}}, "warnings": ["Nothing tests how far the two crystals would react in time, or whether this interface could be grown. Other faces, endings or oxygen contents can give very different values."], "caution": "Some of these results are doubtful; see the notes after them.", "substrate": {"formula": "BeO", "space_group": "P6_3mc", "lattice_lengths_A": [2.689, 2.689, 4.366], "face": "(0001)A", "cells_in_the_ending": 4, "outer_planes_before_relaxing": "Be₃, O₄ at 0.5 Å, Be₄ at 2.2 Å, O₄ at 2.7 Å", "on_the_relaxed_bare_face": "each element's outermost atom lies at a depth of 0.0 Å for Be and 0.2 Å for O", "hse06_gap_eV": 9.59, "r2scan_rvv10_gap_without_spin_orbit_coupling_eV": 8.51, "spin_orbit_coupling_included": false, "bare_ionisation_energy_eV": 7.33, "bare_electron_affinity_eV": -2.26}, "film": {"formula": "GaN", "space_group": "P6_3mc", "lattice_lengths_A": [3.182, 3.182, 5.183], "face": "(10-10)", "cells_in_the_ending": 1, "outer_planes_before_relaxing": "GaN, GaN at 0.9 Å, GaN at 2.8 Å", "on_the_relaxed_bare_face": "each element's outermost atom lies at a depth of 0.0 Å for N and 0.3 Å for Ga", "note": "The lattice lengths are the unstrained crystal's, and the bare levels the strained film's.", "hse06_gap_eV": 3.2, "r2scan_rvv10_gap_without_spin_orbit_coupling_eV": 2.32, "spin_orbit_coupling_included": true, "bare_ionisation_energy_eV": 6.61, "bare_electron_affinity_eV": 3.41}, "fit": "3 cells of GaN(10-10) on 8 of BeO(0001)A, with [0001] along [11-20], in 50.1 Å² and 228 atoms; the film is strained by +3.8% and −2.4% in the plane and +0.0% along its normal", "values": {"valence_offset_eV": 1.93, "conduction_offset_eV": -4.47, "work_of_separation_J_per_m2": 1.53, "shortest_distance_across_A": 1.71, "interface_dipole_eV": 1.2, "alignment": "straddling (type I), with the lower conduction edge in GaN and the higher valence edge in GaN"}, "standard_errors": {"valence_offset_eV": 0.22, "conduction_offset_eV": 0.22, "interface_dipole_eV": 0.22}, "definitions": {"valence_offset_eV": "The film's valence edge less the substrate's.", "conduction_offset_eV": "The film's conduction edge less the substrate's.", "work_of_separation_J_per_m2": "The energy to part the interface into two relaxed slabs, with the film still strained.", "shortest_distance_across_A": "The shortest distance between an atom of the substrate and one of the film.", "interface_dipole_eV": "How far joining raises the film's levels against the substrate's, from where a common vacuum level puts them.", "standard_errors": "Rough allowances for tied endings, a field in a slab, charge in r²SCAN's bands or a semimetal's gap on the k-mesh. They aren't statistical, and leave out the method's own error."}, "search": ["the learned potential PET-MAD, with D3's dispersion, relaxed 32 placings of 2 pairs of endings, and has a work of separation of 1.62 J/m² for this one", "BeO(0001)A is made neutral by a partly filled outer plane, and ends, before relaxing and in 4 cells of its face, in Be₃, O₄ at 0.5 Å, Be₄ at 2.2 Å, O₄ at 2.7 Å", "GaN ends, before relaxing and in one cell of its face, in GaN, GaN at 0.9 Å, GaN at 2.8 Å"], "other_endings": ["in the same DFT with BeO ending in O, Be₄ at 1.7 Å, O₄ at 2.2 Å, which ranks 0.45 J/m² behind: valence offset +3.45 eV, conduction offset −2.95 eV, dipole +0.36 eV and work of separation 1.56 J/m², with a bare ionisation energy of 9.69 eV for BeO and Ga–O nearest across (its joined cell's furthest atom, of O, moved 1.68 Å; less sure, for a field in a slab, states deep in a bare slab's gap, a rearranged joined cell and a rearranged bare slab)"], "bonding": "shortest distance across 1.71 Å (N–Be, the film's atom first); contacts within 1.17 times their covalent radii and 0.7 Å of both atoms' shortest: N–Be 6.0 per nm² at 1.71–1.77 Å, Ga–O 4.0 per nm² at 2.12–2.15 Å", "structure": {"cell_A": [[5.377, 0.0, 0.0], [0.0, 9.314, 0.0], [0.0, 0.0, 51.2]], "symbols": "Be O O O O Be Be Be Be O O O O Be Be Be Be O O O O Be Be Be Be O O O O Be Be Be Be O O O O Be Be Be Be O O O O Be Be Be Be O O O O Be Be Be Be O O O O Be Be Be Be O O O O Be Be Be Be O O O O Be Be Be Be O O O O Be Be Be Be O O O O Be Be Be Be O O O O Be Be Be Be O O O O Be Be Be Be O O O O Be Be Be Be O O O O Be Be Be Be O O O O Be Be Be Be O O O O Be Be Be Ga N Ga N Ga N Ga N Ga N Ga N Ga N Ga N Ga N Ga N Ga N Ga N Ga N Ga N Ga N Ga N Ga N Ga N Ga N Ga N Ga N Ga N Ga N Ga N Ga N Ga N Ga N Ga N Ga N Ga N Ga N Ga N Ga N Ga N Ga N Ga N Ga N Ga N Ga N Ga N Ga N Ga N", "substrate_atoms": 144, "positions_from_the_learned_potential_A": [[4.03, 2.33, 6.84], [4.03, 0.87, 7.41], [2.77, 3.06, 7.41], [1.34, 0.78, 7.56], [5.3, 3.06, 7.41], [1.34, 3.88, 7.8], [2.6, 1.5, 8.06], [4.03, 3.99, 8.06], [0.09, 1.5, 8.06], [1.34, 3.88, 9.55], [2.69, 1.55, 9.67], [4.03, 3.88, 9.67], [5.38, 1.55, 9.67], [4.03, 0.77, 10.17], [2.68, 3.11, 10.17], [1.34, 0.78, 10.2], [0.01, 3.11, 10.17], [4.03, 0.78, 11.82], [2.69, 3.1, 11.82], [1.34, 0.78, 11.82], [-0.0, 3.1, 11.82], [1.34, 3.88, 12.35], [2.69, 1.55, 12.35], [4.03, 3.88, 12.35], [-0.0, 1.55, 12.35], [1.34, 3.88, 14.0], [2.69, 1.55, 14.0], [4.03, 3.88, 14.0], [-0.0, 1.55, 14.0], [4.03, 0.78, 14.54], [2.69, 3.1, 14.54], [1.34, 0.78, 14.54], [-0.0, 3.1, 14.54], [4.03, 0.78, 16.19], [2.69, 3.1, 16.19], [1.34, 0.78, 16.19], [-0.0, 3.1, 16.19], [1.34, 3.88, 16.72], [2.69, 1.55, 16.72], [4.03, 3.88, 16.72], [-0.0, 1.55, 16.72], [1.34, 3.88, 18.37], [2.69, 1.55, 18.37], [4.03, 3.88, 18.37], [-0.0, 1.55, 18.37], [4.03, 0.78, 18.9], [2.69, 3.1, 18.9], [1.34, 0.78, 18.9], [-0.0, 3.1, 18.9], [4.03, 0.78, 20.55], [2.69, 3.1, 20.55], [1.34, 0.78, 20.55], [-0.0, 3.1, 20.55], [1.34, 3.88, 21.09], [2.69, 1.55, 21.09], [4.03, 3.88, 21.09], [-0.0, 1.55, 21.09], [1.35, 3.88, 22.73], [2.71, 1.51, 22.7], [4.03, 3.89, 22.76], [5.36, 1.6, 22.82], [4.01, 0.74, 23.31], [2.7, 3.05, 23.29], [1.36, 0.77, 23.16], [5.38, 3.23, 23.33], [4.12, 0.87, 25.04], [2.65, 2.9, 24.82], [1.31, 0.73, 24.77], [0.11, 3.2, 25.09], [2.61, 1.42, 25.41], [1.65, 3.88, 25.48], [0.06, 1.66, 24.9], [1.35, 6.99, 6.84], [1.34, 5.53, 7.41], [0.08, 7.72, 7.41], [4.03, 5.44, 7.56], [2.61, 7.72, 7.41], [4.03, 8.54, 7.8], [5.28, 6.16, 8.06], [1.34, 8.65, 8.06], [2.78, 6.16, 8.06], [4.03, 8.54, 9.55], [5.38, 6.21, 9.67], [1.34, 8.54, 9.67], [2.69, 6.21, 9.67], [1.34, 5.43, 10.17], [5.37, 7.77, 10.17], [4.03, 5.43, 10.2], [2.7, 7.77, 10.17], [1.34, 5.43, 11.82], [5.38, 7.76, 11.82], [4.03, 5.43, 11.82], [2.69, 7.76, 11.82], [4.03, 8.54, 12.35], [-0.0, 6.21, 12.35], [1.34, 8.54, 12.35], [2.69, 6.21, 12.35], [4.03, 8.54, 14.0], [-0.0, 6.21, 14.0], [1.34, 8.54, 14.0], [2.69, 6.21, 14.0], [1.34, 5.43, 14.54], [5.38, 7.76, 14.54], [4.03, 5.43, 14.54], [2.69, 7.76, 14.54], [1.34, 5.43, 16.19], [5.38, 7.76, 16.19], [4.03, 5.43, 16.19], [2.69, 7.76, 16.19], [4.03, 8.54, 16.72], [-0.0, 6.21, 16.72], [1.34, 8.54, 16.72], [2.69, 6.21, 16.72], [4.03, 8.54, 18.37], [-0.0, 6.21, 18.37], [1.34, 8.54, 18.37], [2.69, 6.21, 18.37], [1.34, 5.43, 18.9], [5.38, 7.76, 18.9], [4.03, 5.43, 18.9], [2.69, 7.76, 18.9], [1.34, 5.43, 20.55], [5.38, 7.76, 20.55], [4.03, 5.43, 20.55], [2.69, 7.76, 20.55], [4.03, 8.54, 21.09], [-0.0, 6.21, 21.09], [1.34, 8.54, 21.09], [2.69, 6.21, 21.09], [4.05, 8.55, 22.72], [5.37, 6.19, 22.82], [1.3, 8.53, 22.69], [2.7, 6.19, 22.7], [1.41, 5.4, 23.24], [5.33, 7.77, 23.29], [3.98, 5.4, 23.33], [2.7, 7.76, 23.2], [1.42, 5.41, 24.89], [0.06, 7.68, 25.0], [4.02, 5.53, 25.06], [2.64, 7.8, 24.72], [0.06, 6.15, 24.94], [1.36, 8.5, 25.02], [2.61, 6.43, 25.42], [1.52, 2.39, 44.09], [5.11, 2.39, 44.36], [4.41, 0.84, 43.56], [2.43, 0.84, 43.49], [1.68, 0.84, 41.59], [5.09, 0.84, 41.64], [4.41, 8.6, 40.72], [2.41, 8.6, 40.71], [1.7, 2.39, 38.89], [5.09, 2.39, 38.89], [4.39, 0.84, 37.96], [2.4, 0.84, 37.95], [1.7, 0.84, 36.13], [5.09, 0.84, 36.14], [4.39, 8.6, 35.2], [2.4, 8.6, 35.19], [1.7, 2.39, 33.37], [5.09, 2.39, 33.38], [4.39, 0.84, 32.45], [2.4, 0.84, 32.44], [1.7, 0.84, 30.62], [5.09, 0.86, 30.62], [4.39, 8.6, 29.74], [2.41, 8.6, 29.71], [1.67, 2.42, 27.92], [5.06, 2.42, 27.8], [4.31, 0.81, 27.1], [2.43, 0.9, 27.08], [1.52, 5.5, 44.09], [5.11, 5.49, 44.36], [4.41, 3.94, 43.56], [2.43, 3.94, 43.49], [1.68, 3.94, 41.59], [5.09, 3.94, 41.64], [4.41, 2.39, 40.72], [2.41, 2.39, 40.71], [1.7, 5.5, 38.89], [5.09, 5.49, 38.89], [4.39, 3.94, 37.96], [2.4, 3.94, 37.95], [1.7, 3.94, 36.13], [5.09, 3.94, 36.14], [4.39, 2.39, 35.2], [2.4, 2.39, 35.19], [1.7, 5.5, 33.37], [5.09, 5.49, 33.38], [4.39, 3.94, 32.45], [2.4, 3.94, 32.44], [1.69, 3.94, 30.64], [5.08, 3.94, 30.62], [4.37, 2.41, 29.65], [2.39, 2.4, 29.74], [1.7, 5.46, 27.94], [5.1, 5.45, 27.78], [4.26, 3.94, 26.64], [2.34, 3.96, 27.04], [1.52, 8.6, 44.09], [5.11, 8.6, 44.36], [4.41, 7.05, 43.56], [2.43, 7.05, 43.49], [1.68, 7.05, 41.59], [5.09, 7.05, 41.64], [4.41, 5.49, 40.72], [2.41, 5.5, 40.71], [1.7, 8.6, 38.89], [5.09, 8.6, 38.89], [4.39, 7.05, 37.96], [2.4, 7.05, 37.95], [1.7, 7.05, 36.13], [5.09, 7.05, 36.14], [4.39, 5.49, 35.2], [2.4, 5.5, 35.19], [1.7, 8.6, 33.37], [5.09, 8.6, 33.38], [4.39, 7.05, 32.45], [2.4, 7.05, 32.44], [1.71, 7.05, 30.62], [5.09, 7.03, 30.61], [4.38, 5.46, 29.65], [2.4, 5.49, 29.75], [1.77, 8.6, 27.85], [5.15, 8.61, 27.9], [4.36, 7.07, 27.13], [2.48, 6.98, 27.08]], "relaxed_positions_A": [[4.03, 2.33, 6.84], [4.03, 0.87, 7.41], [2.77, 3.06, 7.41], [1.34, 0.78, 7.56], [5.3, 3.06, 7.41], [1.34, 3.88, 7.8], [2.6, 1.5, 8.06], [4.03, 3.99, 8.06], [0.09, 1.5, 8.06], [1.34, 3.88, 9.55], [2.69, 1.55, 9.67], [4.03, 3.88, 9.67], [5.38, 1.55, 9.67], [4.03, 0.77, 10.17], [2.68, 3.11, 10.17], [1.34, 0.78, 10.2], [0.01, 3.11, 10.17], [4.03, 0.78, 11.82], [2.69, 3.1, 11.82], [1.34, 0.78, 11.82], [0.0, 3.1, 11.82], [1.34, 3.88, 12.35], [2.69, 1.55, 12.35], [4.03, 3.88, 12.35], [0.0, 1.55, 12.35], [1.34, 3.88, 14.0], [2.69, 1.55, 14.0], [4.03, 3.88, 14.0], [0.0, 1.55, 14.0], [4.03, 0.78, 14.54], [2.69, 3.1, 14.54], [1.34, 0.78, 14.54], [0.0, 3.1, 14.54], [4.03, 0.78, 16.19], [2.69, 3.1, 16.19], [1.34, 0.78, 16.19], [0.0, 3.1, 16.19], [1.34, 3.88, 16.72], [2.69, 1.55, 16.72], [4.03, 3.88, 16.72], [0.0, 1.55, 16.72], [1.34, 3.88, 18.37], [2.69, 1.55, 18.37], [4.03, 3.88, 18.37], [0.0, 1.55, 18.37], [4.03, 0.78, 18.9], [2.69, 3.1, 18.9], [1.34, 0.78, 18.9], [0.0, 3.1, 18.9], [4.03, 0.78, 20.55], [2.69, 3.1, 20.55], [1.34, 0.78, 20.55], [0.0, 3.1, 20.55], [1.34, 3.88, 21.09], [2.69, 1.55, 21.09], [4.03, 3.88, 21.09], [0.0, 1.55, 21.09], [1.35, 3.88, 22.72], [2.71, 1.51, 22.69], [4.03, 3.89, 22.76], [5.36, 1.6, 22.78], [4.02, 0.74, 23.33], [2.71, 3.06, 23.3], [1.36, 0.77, 23.16], [5.38, 3.22, 23.34], [4.12, 0.88, 25.04], [2.65, 2.92, 24.83], [1.3, 0.73, 24.77], [0.11, 3.19, 25.09], [2.61, 1.43, 25.41], [1.63, 3.88, 25.49], [0.06, 1.65, 24.97], [1.35, 6.99, 6.84], [1.34, 5.53, 7.41], [0.08, 7.72, 7.41], [4.03, 5.44, 7.56], [2.61, 7.72, 7.41], [4.03, 8.54, 7.8], [5.28, 6.16, 8.06], [1.34, 8.65, 8.06], [2.78, 6.16, 8.06], [4.03, 8.54, 9.55], [5.38, 6.21, 9.67], [1.34, 8.54, 9.67], [2.69, 6.21, 9.67], [1.34, 5.43, 10.17], [5.37, 7.77, 10.17], [4.03, 5.43, 10.2], [2.7, 7.77, 10.17], [1.34, 5.43, 11.82], [5.38, 7.76, 11.82], [4.03, 5.43, 11.82], [2.69, 7.76, 11.82], [4.03, 8.54, 12.35], [0.0, 6.21, 12.35], [1.34, 8.54, 12.35], [2.69, 6.21, 12.35], [4.03, 8.54, 14.0], [0.0, 6.21, 14.0], [1.34, 8.54, 14.0], [2.69, 6.21, 14.0], [1.34, 5.43, 14.54], [5.38, 7.76, 14.54], [4.03, 5.43, 14.54], [2.69, 7.76, 14.54], [1.34, 5.43, 16.19], [5.38, 7.76, 16.19], [4.03, 5.43, 16.19], [2.69, 7.76, 16.19], [4.03, 8.54, 16.72], [0.0, 6.21, 16.72], [1.34, 8.54, 16.72], [2.69, 6.21, 16.72], [4.03, 8.54, 18.37], [0.0, 6.21, 18.37], [1.34, 8.54, 18.37], [2.69, 6.21, 18.37], [1.34, 5.43, 18.9], [5.38, 7.76, 18.9], [4.03, 5.43, 18.9], [2.69, 7.76, 18.9], [1.34, 5.43, 20.55], [5.38, 7.76, 20.55], [4.03, 5.43, 20.55], [2.69, 7.76, 20.55], [4.03, 8.54, 21.09], [0.0, 6.21, 21.09], [1.34, 8.54, 21.09], [2.69, 6.21, 21.09], [4.05, 8.55, 22.71], [5.37, 6.2, 22.79], [1.31, 8.53, 22.68], [2.7, 6.19, 22.7], [1.4, 5.41, 23.25], [5.34, 7.77, 23.3], [3.98, 5.41, 23.34], [2.71, 7.76, 23.21], [1.41, 5.42, 24.89], [0.07, 7.69, 24.98], [4.02, 5.53, 25.05], [2.64, 7.8, 24.72], [0.05, 6.16, 25.0], [1.37, 8.5, 25.06], [2.62, 6.43, 25.43], [1.51, 2.38, 44.14], [5.09, 2.38, 44.4], [4.4, 0.83, 43.6], [2.41, 0.83, 43.53], [1.66, 0.83, 41.63], [5.07, 0.83, 41.69], [4.39, 8.59, 40.77], [2.39, 8.59, 40.75], [1.69, 2.39, 38.93], [5.07, 2.38, 38.93], [4.37, 0.83, 38.0], [2.39, 0.83, 37.99], [1.69, 0.83, 36.17], [5.07, 0.83, 36.18], [4.37, 8.59, 35.24], [2.39, 8.6, 35.24], [1.69, 2.39, 33.41], [5.07, 2.38, 33.42], [4.37, 0.83, 32.49], [2.39, 0.83, 32.48], [1.69, 0.84, 30.66], [5.07, 0.85, 30.66], [4.38, 8.6, 29.79], [2.39, 8.59, 29.74], [1.65, 2.42, 27.95], [5.04, 2.42, 27.82], [4.28, 0.8, 27.15], [2.4, 0.89, 27.08], [1.51, 5.49, 44.14], [5.09, 5.49, 44.4], [4.4, 3.94, 43.6], [2.41, 3.94, 43.53], [1.66, 3.94, 41.63], [5.07, 3.94, 41.69], [4.39, 2.38, 40.77], [2.39, 2.38, 40.75], [1.69, 5.49, 38.93], [5.07, 5.49, 38.93], [4.37, 3.93, 38.0], [2.39, 3.94, 37.99], [1.69, 3.94, 36.17], [5.07, 3.94, 36.18], [4.37, 2.38, 35.24], [2.39, 2.39, 35.24], [1.69, 5.49, 33.41], [5.07, 5.49, 33.42], [4.37, 3.93, 32.49], [2.39, 3.94, 32.48], [1.68, 3.93, 30.68], [5.07, 3.93, 30.65], [4.35, 2.41, 29.69], [2.37, 2.39, 29.76], [1.68, 5.46, 27.97], [5.08, 5.44, 27.81], [4.24, 3.93, 26.68], [2.32, 3.95, 27.05], [1.51, 8.59, 44.14], [5.09, 8.59, 44.4], [4.4, 7.04, 43.6], [2.41, 7.04, 43.53], [1.66, 7.04, 41.63], [5.07, 7.04, 41.69], [4.39, 5.49, 40.77], [2.39, 5.49, 40.75], [1.69, 8.59, 38.93], [5.07, 8.59, 38.93], [4.37, 7.04, 38.0], [2.39, 7.04, 37.99], [1.69, 7.04, 36.17], [5.07, 7.04, 36.18], [4.37, 5.49, 35.24], [2.39, 5.49, 35.24], [1.69, 8.59, 33.41], [5.07, 8.59, 33.42], [4.37, 7.04, 32.49], [2.39, 7.04, 32.48], [1.69, 7.04, 30.66], [5.08, 7.02, 30.65], [4.36, 5.45, 29.7], [2.39, 5.48, 29.78], [1.74, 8.6, 27.89], [5.13, 8.61, 27.93], [4.32, 7.06, 27.22], [2.45, 6.98, 27.1]], "largest_force_eV_per_A": 0.042}, "notes_on_the_results": {"warnings": ["The slab of BeO carries a field, by which its levels are put 1.46 eV higher at the interface than in its middle. The values are less sure for that.", "Alone, the slab of BeO has states deep in its gap, as a face that isn't fully reconstructed does. Its bare levels, the dipole and the work may therefore be far from a real surface's, and so may the line-up where the crystals hardly bond.", "The joined cell has rearranged, moving an atom of Be in BeO by 2.4 Å, and another search could end elsewhere.", "Alone, the slab of BeO has rearranged, moving an atom of Be by 2.7 Å, much as in the joined cell. Its bare levels are that slab's, and the work is measured against it."]}, "run_times": ["structure search with the learned potential PET-MAD and D3 (228 atoms): 946 s on 16 vCPUs (AMD EPYC).", "r²SCAN+rVV10 potentials and edges of a bulk crystal in our DFT code, 2 runs (4 atoms): 3 to 6 s each on 16 vCPUs (AMD EPYC, Intel Xeon).", "HSE06 band edges of a bulk crystal in our DFT code, 2 runs (4 atoms): 4 to 9 s each on 16 vCPUs (AMD EPYC, Intel Xeon).", "r²SCAN+rVV10 relaxation of a slab in our DFT code, 5 runs (84 to 228 atoms): 68 to 705 s each on 16 vCPUs (AMD EPYC).", "r²SCAN+rVV10 single point of a slab in our DFT code, 5 runs (84 to 228 atoms): 46 to 220 s each on 16 vCPUs (AMD EPYC, Intel Xeon)."]}